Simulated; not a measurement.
{"property": "local vibrational modes of a defect", "host": "wurtzite ZnO", "formula": "ZnO", "defect": "N on a site of O paired with Sn on a site of Zn", "symbol": "N_O–Sn_Zn", "charge": "+1", "space_group_of_the_host": "P6_3mc", "series": ["Local modes of N on a site of O paired with another defect, in wurtzite ZnO", "Local modes of N_O–Sn_Zn in wurtzite ZnO, by charge", "Local modes of N_O–Sn_Zn(+1) across hosts"], "method": "Every value is calculated by DFT, and not measured, in the plane-wave PAW program VASP 6.6.1, and is in the meta-GGA r²SCAN unless it's under another method's name. The cell has 72 sites, on the lattice of r²SCAN in our DFT code, with one mean-value k-point, a cutoff of 500 eV and the PAW files N_GW_new, O_GW_new, Sn_d and Zn_GW. Its charge has a uniform background, and its forces no correction for that. Each run began with a rough one in PBEsol, from neutral atoms, whose mismatch in charge can set off a BRMIX warning there. The form and spin that it starts from were the lowest at this charge in HSE06, in a search of many sites, shapes and spins in our DFT code, on an earlier build, in which this charge is stable for some Fermi levels. That leaves out states whose carrier spreads into the host's bands. Such a search misses a lower form in about 4% of cases. r²SCAN relaxed that start, and moved the light atom (N#1) by ±0.02 Å along three axes. The other force constants began as the perfect supercell's in r²SCAN, with guessed springs for new bonds. Those that a local mode needs were then calculated, by further moves along it, until at least 95% of it lay along calculated moves. That analysis is by our own code. To compare methods, the screened hybrid HSE06 and the GGAs PBEsol and RPBE were each set to relax the defect in that cell, and to move it there along the highest of those modes, up to three (only the highest of a degenerate set), allowing for a small change in their shape. All keep that one lattice. Each method's own would change its values. There is no dispersion term, spin–orbit coupling, temperature or zero-point expansion of the lattice.", "lab_check": "For modes of heavier atoms, r²SCAN passed a check against 45 measured lines in semiconductors, with none in an oxide. It found no mode for one. Its harmonic values of the rest were 2.0% off on average and 9% at worst, and its changes between defects in one host were 8% off, with the right sign in 269 of the 270 that were over 3%. HSE06 was about 2% off, and PBEsol and RPBE 3 to 4% too low. Over both H and heavier atoms, 45 isotope shifts were 4.6% off. Most of the measured lines were read in abstracts, reviews and tables, and no mode in a gap of the host's bands was among them.", "known_error": "In 95 defects in oxides, nitrides and other crystals with wide gaps, a cell of about twice this size changed local modes by 0.5% on average and 2.6% at most, but for one that relaxed otherwise. A 2×2×2 k-mesh changed those of about 120 defects by 0.2% on average and 3% at most. Harder PAW files at 950 eV changed 115 defects' modes by 0.5% on average and 7% at most. Moving every atom changed three defects' by at most 0.2%. A mode near a band's edge can count as local in one cell and not in another, and one can be missed if it's weakly localised, above all in a gap, or if it lies mostly on a displaced neighbour. Under 1,000 cm⁻¹ HSE06's values, which come from its forces, are now and then rough. ", "definitions": "A local mode here lies outside the perfect crystal's phonon bands (over 1% above their top, or in a gap and 2.5% clear of them), and has at least 30% of its kinetic energy on the light atoms and their neighbours. The defect's other atoms may have modes of their own, which are given apart, and only where they were calculated and lie over 2% above the bands. The point group is that of the atoms within about 3 Å of the defect, to 0.05 Å. Modes that it makes degenerate are given as one, at their mean, since the cell's shape and its k-points can split them, and can lower the point group too. Wavenumbers are harmonic unless they're called anharmonic, and are for each element's commonest isotope. Whether a mode shows in infrared absorption or Raman scattering isn't calculated. A light atom's force constants and own wavenumbers are with every other atom held, along its three principal axes, and aren't lines of a spectrum. Its quartiles are those of the wavenumbers among which its kinetic energy along that axis is shared once all atoms move. Inside the host's bands these are rough, since they rest mostly on the perfect crystal's force constants, and are no sharp lines. A small v is a vacancy.", "structure_in_r²SCAN": {"shape": "One N lies on a 4-fold site of O, with 3 Zn at 1.96 to 1.97 Å and 1 Sn at 1.97 Å. One Sn lies on a 4-fold site of Zn, with 1 N at 1.97 Å and 3 O at 2.00 to 2.02 Å. Those two atoms are 1.97 Å apart.", "point_group": "Cs", "atoms_Å": {"N#1": "0.000 0.000 0.000", "Zn#2": "-1.587 -0.957 0.643", "Zn#3": "0.031 1.851 0.646", "Zn#4": "0.016 -0.008 -1.969", "Sn#5": "1.623 -0.939 0.606"}, "largest_force_left_eV/Å": 0.003}, "electrons_in_r²SCAN": {"net_spin_μB": 0, "least_gap_within_one_spin_at_the_k_point_eV": 2.11, "energies_of_other_net_spins_above_it_unrelaxed_eV": {"2 μB": 2.1}}, "top_of_the_host's_phonon_bands_in_r²SCAN": "584 cm⁻¹, from the force constants of a perfect cell of 140 sites. Those lack the long-range field of the longest longitudinal optical waves, which may lie higher, or in a gap. Without that field a gap among the optical bands can also close, and a mode in it then isn't listed.", "local_modes": [{"r²SCAN_wavenumber_cm⁻¹": 719, "degeneracy": 1, "lies": "23% above the host's phonon bands", "motion": "It mainly stretches Sn#5–N#1.", "shares_of_its_kinetic_energy": {"N#1": 0.9, "Sn#5": 0.06}, "moves_for_a_longest_of_1": {"N#1": "-0.83 0.48 -0.28", "Sn#5": "0.08 -0.04 0.03"}, "changes_of_bonds_with_those_moves": {"N#1–Zn#3": -0.37, "N#1–Zn#2": -0.37, "N#1–Zn#4": -0.29, "N#1–Sn#5": 1.09}, "direction_of_N#1's_move": "74° from the c axis", "isotopes_in_r²SCAN": [{"change": "¹⁵N in place of ¹⁴N at N#1", "wavenumber_cm⁻¹": 697, "shift_cm⁻¹": -21.9}], "by_method_cm⁻¹": {"r²SCAN": 719, "HSE06": 744, "PBEsol": 693, "RPBE": 705}, "methods'_range_as_%_of_their_mean": 7.1}], "modes_above_the_bands_on_the_defect's_other_atoms": [{"r²SCAN_wavenumber_cm⁻¹": 611, "atom_with_the_largest_share": "O (42%), 3.3 Å from the nearest light atom, with Sn at 2.00 Å, Zn at 2.03 Å, Zn at 2.06 Å and Zn at 2.07 Å"}, {"r²SCAN_wavenumber_cm⁻¹": 604, "atom_with_the_largest_share": "O (35%), 3.3 Å from the nearest light atom, with Sn at 2.00 Å, Zn at 2.03 Å, Zn at 2.06 Å and Zn at 2.07 Å"}], "light_atoms_in_r²SCAN": [{"atom": "N#1", "neighbours_Å": {"Zn#3": 1.961, "Zn#2": 1.961, "Zn#4": 1.969, "Sn#5": 1.971}, "principal_axes": [{"axis": "-0.83 0.48 -0.28", "force_constant_eV/Å²": 24.4, "own_wavenumber_cm⁻¹": 688, "quartiles_cm⁻¹": [720, 720, 720]}, {"axis": "0.49 0.87 0.03", "force_constant_eV/Å²": 15.2, "own_wavenumber_cm⁻¹": 543, "quartiles_cm⁻¹": [520, 590, 590]}, {"axis": "-0.26 0.11 0.96", "force_constant_eV/Å²": 14.6, "own_wavenumber_cm⁻¹": 533, "quartiles_cm⁻¹": [520, 580, 580]}]}], "bonds_by_method_Å": {"mean from N#1 to Zn#3, Zn#2 and Zn#4": {"r²SCAN": 1.964, "HSE06": 1.966, "PBEsol": 1.958, "RPBE": 1.959}}, "host_crystal": {"primitive_cell_Å": ["3.2354 0.0000 0.0000", "-1.6177 2.8020 0.0000", "0.0000 0.0000 5.2115"], "supercell_matrices": {"72 sites": [[-1, -3, -1], [1, 3, -1], [3, 0, -1]]}}, "run_times": ["r²SCAN relaxation, force constants and local modes, in VASP, in the small cell (72 atoms): 4,866 s on 16 vCPUs (AMD EPYC).", "HSE06 relaxation and displacements, in VASP, in the small cell (72 atoms): 1,784 s on 32 vCPUs (AMD EPYC).", "PBEsol relaxation and displacements, in VASP, in the small cell (72 atoms): 424 s on 16 vCPUs (AMD EPYC).", "RPBE relaxation and displacements, in VASP, in the small cell (72 atoms): 742 s on 16 vCPUs (AMD EPYC).", "r²SCAN single point at another spin, in VASP, in the small cell (72 atoms): 236 s on 16 vCPUs (AMD EPYC)."]}